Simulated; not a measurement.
{"material": "P6₃mc CdS(0001)A on R-3c Al₂O₃(0001)", "family": "junctions of semiconductors and insulators", "design": {"substrate": "Al2O3", "film": "CdS", "fit": 1}, "method": "One abrupt interface between two stoichiometric slabs in vacuum, at 0 K, with the film strained to the substrate. Indices are on the axes of each space group's standard setting. Each crystal was relaxed beforehand in r²SCAN+rVV10 in VASP. The learned potential PET-MAD ranked its faces and endings, and with D3 chose the arrangement, and but for magnetic metals and some other magnets set the film's thinning and inner displacements and each slab's far face, which DFT holds as they are. r²SCAN+rVV10 in our DFT code (PAW, 480 eV, dipole correction) relaxed up to 6 Å on each side of the interface, and the same atoms of each slab alone, for up to three pairs of endings. The values are those of the pair with the highest work of separation less the cost of its two cuts, which is the potential's. A further search with PET-MAD and D3 then tried CdS(0001)A with a further neutral ending. Its best pair of endings was relaxed in the same way, with its next if that was within 0.5 J/m², unless the potential put them over 1.5 J/m² behind the first search's best. They're ranked against single points of the first search's leading pair on that build, whose relaxed bare substrate they use where they share it. In that ranking the cuts' costs are from the bare slabs' DFT energies. Any lead of under 0.4 J/m² then counts as a tie, as does one against a further pair that rests on the cost of a slab whose two faces are unlike. Band edges are those of the unstrained bulk crystals in HSE06, plus any spin–orbit shift, lined up by the atoms' potentials in each slab's middle, and followed to the interface along any field there. The spin–orbit shifts of CdS are from r²SCAN in VASP.", "check_against_measurements": {"summary": "The valence offsets were compared with published measurements on 103 pairs, whatever face was measured, and the conduction offsets on 40, many of them derived from measured gaps. They were 0.91 and 0.93 eV off (root mean square). Half of the valence offsets were within 0.38 eV, but 19 missed by over 1 eV, and the worst by 3.9 eV. Sorted afterwards, those with a face that is said to be made neutral by a partly filled plane, or with a warning of a field, did no better than predicting no change, and those with a gap of over 6 eV were about 1.2 eV off. The work and the dipole are unchecked. About a fifth of the library was added after this comparison: most of its magnets, ordered alloys and semimetals, every crystal of over 24 atoms, and those with Pr, Nd or a noble gas.", "properties": {"valence offset": {"bar": "missed, with a mean error in a change of 0.92 eV, against a bar of 0.35 and 1.76 for predicting no change", "least_change_taken_as_resolved": "0.95 eV"}, "conduction offset": {"bar": "missed, with a mean error in a change of 0.70 eV, against a bar of 0.35 and 1.42 for predicting no change", "least_change_taken_as_resolved": "0.95 eV"}}}, "known_limit": "Our DFT code often warns that a k-mesh, which is shifted off Γ, lacks the crystal's symmetry. For 107 bulk crystals with that warning, the HSE06 gaps were within 0.1 eV of VASP's. Its effect on the slabs is untested.", "warnings": ["Nothing tests how far the two crystals would react in time, or whether this interface could be grown. Other faces, endings or oxygen contents can give very different values."], "caution": "Some of these results are doubtful; see the notes after them.", "substrate": {"formula": "Al2O3", "space_group": "R-3c", "lattice_lengths_A": [4.749, 4.749, 12.952], "face": "(0001)", "cells_in_the_ending": 1, "outer_planes_before_relaxing": "Al, O₃ at 0.8 Å, Al at 1.7 Å, Al at 2.2 Å", "on_the_relaxed_bare_face": "each element's outermost atom lies at a depth of 0.0 Å for Al and 0.2 Å for O", "hse06_gap_eV": 8.2, "r2scan_rvv10_gap_without_spin_orbit_coupling_eV": 7.2, "spin_orbit_coupling_included": false, "bare_ionisation_energy_eV": 7.55, "bare_electron_affinity_eV": -0.64}, "film": {"formula": "CdS", "space_group": "P6_3mc", "lattice_lengths_A": [4.149, 4.149, 6.761], "face": "(0001)A", "cells_in_the_ending": 4, "outer_planes_before_relaxing": "Cd₃, S₄ at 0.8 Å", "on_the_relaxed_bare_face": "each element's outermost atom lies at a depth of 0.0 Å for Cd and 0.1 Å for S", "note": "The lattice lengths are the unstrained crystal's, and the bare levels the strained film's.", "hse06_gap_eV": 2.19, "r2scan_rvv10_gap_without_spin_orbit_coupling_eV": 1.59, "spin_orbit_coupling_included": true, "bare_ionisation_energy_eV": 6.04, "bare_electron_affinity_eV": 3.85}, "fit": "4 cells of CdS(0001)A on 3 of Al₂O₃(0001), with [2-1-10] along [10-10], in 58.6 Å² and 176 atoms; the film is strained by −0.9% and −0.9% in the plane and +0.8% along its normal", "values": {"valence_offset_eV": 1.41, "conduction_offset_eV": -4.6, "work_of_separation_J_per_m2": 1.26, "shortest_distance_across_A": 2.32, "interface_dipole_eV": -0.11, "alignment": "straddling (type I), with the lower conduction edge in CdS and the higher valence edge in CdS"}, "standard_errors": {}, "definitions": {"valence_offset_eV": "The film's valence edge less the substrate's.", "conduction_offset_eV": "The film's conduction edge less the substrate's.", "work_of_separation_J_per_m2": "The energy to part the interface into two relaxed slabs, with the film still strained.", "shortest_distance_across_A": "The shortest distance between an atom of the substrate and one of the film.", "interface_dipole_eV": "How far joining raises the film's levels against the substrate's, from where a common vacuum level puts them."}, "search": ["the learned potential PET-MAD, with D3's dispersion, relaxed 32 placings in its first search and 32 more in its further one, and has a work of separation of 1.28 J/m² for the reported placing", "Al₂O₃ ends, before relaxing and in one cell of its face, in Al, O₃ at 0.8 Å, Al at 1.7 Å, Al at 2.2 Å", "CdS(0001)A is made neutral by a partly filled outer plane, and ends, before relaxing and in 4 cells of its face, in Cd₃, S₄ at 0.8 Å"], "other_endings": ["in the same functional, on the earlier build, with CdS ending in S, Cd₄ at 2.5 Å, which ranks 0.87 J/m² behind: valence offset +0.18 eV, conduction offset −5.82 eV, dipole −0.76 eV and work of separation 0.52 J/m², with a bare ionisation energy of 6.65 eV for CdS and S–Al nearest across (its joined cell's furthest atom, of S, moved 2.60 Å; less sure, for a rearranged joined cell and a rearranged bare slab)"], "bonding": "shortest distance across 2.32 Å (S–Al, the film's atom first); contacts within 1.17 times their covalent radii and 0.7 Å of both atoms' shortest: S–Al 5.1 per nm² at 2.32–2.33 Å, Cd–O 5.1 per nm² at 2.40 Å", "structure": {"cell_A": [[0.0, 8.226, 0.0], [-7.124, -4.113, 0.0], [0.0, 0.0, 53.76]], "symbols": "Al O O O Al Al O O O Al Al O O O Al Al O O O Al Al O O O Al Al O O O Al Al O O O Al Al O O O Al Al O O O Al Al O O O Al Al O O O Al Al O O O Al Al O O O Al Al O O O Al Al O O O Al Al O O O Al Al O O O Al Al O O O Al Al O O O Al Al O O O Al Al O O O Al Al O O O Al Al O O O Al Al O O O Al Cd S S S S Cd Cd Cd Cd S S S S Cd Cd Cd Cd S S S S Cd Cd Cd Cd S S S S Cd Cd Cd Cd S S S S Cd Cd Cd Cd S S S S Cd Cd Cd Cd S S S S Cd Cd Cd", "substrate_atoms": 120, "positions_from_the_learned_potential_A": [[-4.75, 2.74, 7.16], [-3.95, 1.27, 7.35], [-3.87, 4.17, 7.35], [-1.68, 2.78, 7.35], [-2.37, 1.37, 8.24], [-7.12, 4.11, 8.5], [-3.11, 0.09, 9.5], [-0.9, 1.37, 9.5], [-3.11, 2.65, 9.5], [-4.75, 2.74, 10.38], [-2.37, 1.37, 10.83], [-4.02, 4.0, 11.68], [-6.2, 2.74, 11.68], [-4.02, 1.48, 11.68], [-2.37, 4.11, 12.52], [-4.75, 2.74, 13.0], [-3.1, 2.85, 13.84], [-5.67, 4.11, 13.84], [-0.73, 1.26, 13.84], [-2.37, 1.37, 14.68], [-4.75, 0.0, 15.16], [-1.65, 2.63, 16.0], [-3.83, 1.37, 16.0], [-1.65, 0.11, 16.0], [-4.75, 2.74, 16.83], [-2.37, 1.37, 17.32], [-5.48, 1.48, 18.15], [-3.29, 2.74, 18.15], [-5.48, 4.0, 18.15], [-2.38, 4.11, 19.01], [-4.74, 2.74, 19.48], [-4.01, 1.26, 20.35], [-3.84, 4.12, 20.33], [-1.65, 2.85, 20.33], [-2.37, 1.36, 21.27], [-4.75, 0.0, 21.65], [-3.14, 0.05, 22.53], [-0.9, 1.29, 22.39], [-3.09, 2.68, 22.5], [-4.76, 2.85, 22.99], [-7.12, -1.37, 7.16], [-6.32, -2.84, 7.35], [-6.25, 0.06, 7.35], [-4.05, -1.33, 7.35], [-4.75, 5.48, 8.24], [-2.37, 4.11, 8.5], [-5.49, 4.2, 9.5], [-3.27, 5.48, 9.5], [-5.49, -1.46, 9.5], [-7.12, -1.37, 10.38], [-4.75, -2.74, 10.83], [-6.4, -0.11, 11.68], [-1.45, 2.74, 11.68], [-6.4, -2.63, 11.68], [-4.75, -0.0, 12.52], [-7.12, -1.37, 13.0], [-5.48, -1.26, 13.84], [-0.92, 4.11, 13.84], [-3.1, 5.37, 13.84], [-4.75, 5.48, 14.68], [-7.12, 4.11, 15.16], [-4.02, -1.48, 16.0], [-6.2, -2.74, 16.0], [-4.02, 4.22, 16.0], [-0.0, 2.74, 16.83], [-4.75, 5.48, 17.32], [-0.73, 1.48, 18.15], [-5.67, -1.37, 18.15], [-0.73, 4.0, 18.15], [-4.75, -0.0, 19.02], [-0.0, 2.75, 19.48], [-6.38, -2.83, 20.29], [-6.21, 0.01, 20.35], [-4.02, -1.27, 20.35], [-4.76, -2.73, 21.27], [-7.12, -4.11, 21.54], [-5.55, 4.25, 22.39], [-3.26, 5.46, 22.5], [-5.51, -1.42, 22.53], [-0.09, 2.68, 22.99], [-2.37, -1.37, 7.16], [-1.57, 5.38, 7.35], [-1.5, 0.06, 7.35], [-6.43, 2.78, 7.35], [-7.12, 1.37, 8.24], [-4.75, -0.0, 8.5], [-0.74, 4.2, 9.5], [-5.65, 1.37, 9.5], [-0.74, 6.76, 9.5], [-2.37, 6.85, 10.38], [-0.0, 5.48, 10.83], [-1.65, -0.11, 11.68], [-3.83, -1.37, 11.68], [-1.65, 5.6, 11.68], [-0.0, 8.23, 12.52], [-2.37, 6.85, 13.0], [-0.73, 6.97, 13.84], [-3.29, -0.0, 13.84], [-5.48, 1.26, 13.84], [-0.0, 5.48, 14.68], [-2.37, 4.11, 15.16], [-6.4, 2.63, 16.0], [-1.45, 5.48, 16.0], [-6.4, 0.11, 16.0], [-2.37, 6.85, 16.83], [-7.12, 1.37, 17.32], [-3.1, 5.6, 18.15], [-0.92, 6.85, 18.15], [-3.1, -0.11, 18.15], [-0.0, 0.0, 18.98], [-2.38, 6.85, 19.48], [-1.64, 5.38, 20.33], [-1.48, 0.01, 20.29], [-6.39, 2.83, 20.29], [-7.11, 1.38, 21.27], [-2.37, 4.11, 21.62], [-0.77, 4.21, 22.5], [-5.6, 1.37, 22.53], [-0.67, 6.8, 22.4], [-2.27, 6.81, 22.99], [-0.02, 0.01, 46.6], [-1.16, 6.26, 45.61], [-1.15, 1.99, 45.61], [-4.76, 0.01, 45.79], [-4.86, 4.12, 45.61], [-2.39, 4.12, 44.94], [-2.58, 0.01, 44.64], [-5.85, -1.88, 44.64], [-5.86, 1.9, 44.64], [-2.38, 4.13, 42.34], [-2.39, 0.02, 42.14], [-5.94, -2.04, 42.14], [-5.94, 2.07, 42.14], [-1.19, 6.18, 41.34], [-1.19, 2.07, 41.34], [-4.75, 0.02, 41.34], [-4.75, 4.13, 41.34], [-1.19, 6.18, 38.81], [-1.19, 2.07, 38.81], [-4.76, 0.02, 38.81], [-4.76, 4.13, 38.81], [-2.38, 4.13, 37.93], [-2.38, 0.01, 37.93], [-5.94, -2.04, 37.93], [-5.94, 2.07, 37.93], [-2.38, 4.13, 35.4], [-2.38, 0.02, 35.4], [-5.94, -2.04, 35.4], [-5.94, 2.07, 35.4], [-1.19, 6.18, 34.53], [-1.19, 2.07, 34.53], [-4.75, 0.02, 34.53], [-4.75, 4.13, 34.53], [-1.19, 6.18, 31.99], [-1.19, 2.07, 31.99], [-4.76, 0.02, 31.99], [-4.76, 4.13, 31.99], [-2.38, 4.13, 31.12], [-2.38, 0.01, 31.12], [-5.94, -2.04, 31.12], [-5.94, 2.07, 31.12], [-2.37, 4.14, 28.55], [-2.36, 0.24, 28.59], [-5.76, -2.17, 28.59], [-6.13, 1.98, 28.59], [-1.4, 6.32, 27.75], [-0.97, 2.21, 27.76], [-4.75, 0.01, 27.83], [-4.74, 3.88, 27.76], [-1.84, 6.52, 25.22], [-0.55, 2.42, 25.22], [-4.75, -0.0, 25.35], [-4.73, 3.37, 25.22], [-2.68, 1.29, 24.56], [-4.68, -2.45, 24.56], [-6.91, 1.16, 24.56]], "relaxed_positions_A": [[-4.75, 2.74, 7.16], [-3.95, 1.27, 7.35], [-3.87, 4.17, 7.35], [-1.68, 2.78, 7.35], [-2.37, 1.37, 8.24], [-7.12, 4.11, 8.5], [-3.11, 0.09, 9.5], [-0.9, 1.37, 9.5], [-3.11, 2.65, 9.5], [-4.75, 2.74, 10.38], [-2.37, 1.37, 10.83], [-4.02, 4.0, 11.68], [-6.2, 2.74, 11.68], [-4.02, 1.48, 11.68], [-2.37, 4.11, 12.52], [-4.75, 2.74, 13.0], [-3.1, 2.85, 13.84], [-5.67, 4.11, 13.84], [-0.73, 1.26, 13.84], [-2.37, 1.37, 14.68], [-4.75, 0.0, 15.16], [-1.65, 2.63, 16.0], [-3.83, 1.37, 16.0], [-1.65, 0.11, 16.0], [-4.75, 2.74, 16.83], [-2.37, 1.37, 17.32], [-5.48, 1.48, 18.15], [-3.29, 2.74, 18.15], [-5.48, 4.0, 18.15], [-2.37, 4.11, 19.0], [-4.74, 2.74, 19.47], [-4.01, 1.26, 20.35], [-3.84, 4.12, 20.33], [-1.65, 2.84, 20.33], [-2.37, 1.36, 21.26], [-4.75, -0.0, 21.64], [-3.14, 0.05, 22.53], [-0.91, 1.29, 22.41], [-3.09, 2.68, 22.5], [-4.76, 2.85, 22.97], [-7.12, -1.37, 7.16], [-6.32, -2.84, 7.35], [-6.25, 0.06, 7.35], [-4.05, -1.33, 7.35], [-4.75, 5.48, 8.24], [-2.37, 4.11, 8.5], [-5.49, 4.2, 9.5], [-3.27, 5.48, 9.5], [-5.49, -1.46, 9.5], [-7.12, -1.37, 10.38], [-4.75, -2.74, 10.83], [-6.4, -0.11, 11.68], [-1.45, 2.74, 11.68], [-6.4, -2.63, 11.68], [-4.75, 0.0, 12.52], [-7.12, -1.37, 13.0], [-5.48, -1.26, 13.84], [-0.92, 4.11, 13.84], [-3.1, 5.37, 13.84], [-4.75, 5.48, 14.68], [-7.12, 4.11, 15.16], [-4.02, -1.48, 16.0], [-6.2, -2.74, 16.0], [-4.02, 4.22, 16.0], [0.0, 2.74, 16.83], [-4.75, 5.48, 17.32], [-0.73, 1.48, 18.15], [-5.67, -1.37, 18.15], [-0.73, 4.0, 18.15], [-4.75, 0.0, 19.0], [-0.0, 2.75, 19.47], [-6.38, -2.83, 20.29], [-6.21, 0.01, 20.35], [-4.02, -1.27, 20.35], [-4.76, -2.74, 21.26], [-7.12, -4.11, 21.54], [-5.55, 4.26, 22.4], [-3.26, 5.45, 22.5], [-5.51, -1.42, 22.53], [-0.09, 2.68, 22.97], [-2.37, -1.37, 7.16], [-1.57, 5.38, 7.35], [-1.5, 0.06, 7.35], [-6.43, 2.78, 7.35], [-7.12, 1.37, 8.24], [-4.75, -0.0, 8.5], [-0.74, 4.2, 9.5], [-5.65, 1.37, 9.5], [-0.74, 6.76, 9.5], [-2.37, 6.85, 10.38], [-0.0, 5.48, 10.83], [-1.65, -0.11, 11.68], [-3.83, -1.37, 11.68], [-1.65, 5.6, 11.68], [0.0, 8.23, 12.52], [-2.37, 6.85, 13.0], [-0.73, 6.97, 13.84], [-3.29, 0.0, 13.84], [-5.48, 1.26, 13.84], [0.0, 5.48, 14.68], [-2.37, 4.11, 15.16], [-6.4, 2.63, 16.0], [-1.45, 5.48, 16.0], [-6.4, 0.11, 16.0], [-2.37, 6.85, 16.83], [-7.12, 1.37, 17.32], [-3.1, 5.6, 18.15], [-0.92, 6.85, 18.15], [-3.1, -0.11, 18.15], [0.0, 0.0, 18.97], [-2.38, 6.85, 19.47], [-1.64, 5.38, 20.33], [-1.48, 0.0, 20.29], [-6.39, 2.83, 20.29], [-7.11, 1.38, 21.26], [-2.37, 4.11, 21.61], [-0.77, 4.21, 22.5], [-5.59, 1.37, 22.53], [-0.66, 6.8, 22.4], [-2.27, 6.81, 22.97], [-0.01, 0.01, 46.63], [-1.15, 6.25, 45.64], [-1.15, 1.99, 45.63], [-4.75, 0.01, 45.81], [-4.85, 4.12, 45.64], [-2.38, 4.12, 44.97], [-2.57, 0.01, 44.67], [-5.84, -1.88, 44.67], [-5.85, 1.9, 44.67], [-2.37, 4.13, 42.36], [-2.38, 0.01, 42.17], [-5.93, -2.04, 42.17], [-5.93, 2.06, 42.17], [-1.19, 6.18, 41.37], [-1.19, 2.07, 41.37], [-4.75, 0.01, 41.37], [-4.75, 4.13, 41.37], [-1.19, 6.18, 38.84], [-1.19, 2.07, 38.84], [-4.75, 0.01, 38.84], [-4.75, 4.13, 38.84], [-2.37, 4.12, 37.96], [-2.37, 0.01, 37.96], [-5.94, -2.04, 37.96], [-5.94, 2.07, 37.96], [-2.37, 4.13, 35.43], [-2.37, 0.01, 35.43], [-5.93, -2.04, 35.43], [-5.93, 2.07, 35.43], [-1.19, 6.18, 34.55], [-1.19, 2.07, 34.55], [-4.75, 0.01, 34.55], [-4.75, 4.13, 34.55], [-1.19, 6.18, 32.02], [-1.19, 2.07, 32.02], [-4.75, 0.01, 32.02], [-4.75, 4.13, 32.02], [-2.37, 4.12, 31.14], [-2.37, 0.01, 31.14], [-5.94, -2.04, 31.14], [-5.94, 2.07, 31.14], [-2.37, 4.12, 28.59], [-2.36, 0.22, 28.63], [-5.77, -2.18, 28.63], [-6.14, 1.98, 28.63], [-1.41, 6.3, 27.75], [-0.98, 2.19, 27.75], [-4.76, 0.0, 27.84], [-4.74, 3.87, 27.75], [-1.82, 6.53, 25.23], [-0.56, 2.44, 25.24], [-4.75, 0.0, 25.36], [-4.75, 3.38, 25.24], [-2.66, 1.28, 24.54], [-4.68, -2.45, 24.54], [-6.9, 1.16, 24.54]], "largest_force_eV_per_A": 0.047}, "notes_on_the_results": {"warnings": ["CdS's bare levels, and so the dipole, are those of its partly filled plane, and may be far from a real surface's. So may the line-up, where the crystals hardly bond.", "The joined cell has rearranged, moving an atom of Cd in CdS by 1.3 Å, and another search could end elsewhere.", "The comparison with measurements was made on an earlier build than this pair's runs, and wasn't repeated on theirs."]}, "run_times": ["structure search with the learned potential PET-MAD and D3 (176 atoms): 550 s on 16 vCPUs (AMD EPYC).", "r²SCAN+rVV10 potentials and edges of a bulk crystal in our DFT code, 2 runs (4 to 10 atoms): 5 to 8 s each on 16 vCPUs (AMD EPYC, Intel Xeon).", "HSE06 band edges of a bulk crystal in our DFT code, 2 runs (4 to 10 atoms): 20 to 23 s each on 16 vCPUs (Intel Xeon).", "r²SCAN+rVV10 relaxation of a slab in our DFT code, 3 runs (56 to 176 atoms): 42 to 789 s each on 16 vCPUs (AMD EPYC, Intel Xeon).", "r²SCAN+rVV10 single point of a slab in our DFT code, 3 runs (56 to 176 atoms): 56 to 323 s each on 16 vCPUs (AMD EPYC).", "structure search with the learned potential PET-MAD and D3 (176 atoms): 570 s on 16 vCPUs (Intel Xeon).", "r²SCAN+rVV10 single point of a slab in our DFT code, 2 runs (176 atoms): 472 to 1,160 s each on 16 vCPUs (Intel Xeon).", "r²SCAN+rVV10 single point of a slab in our DFT code, 3 runs (56 to 120 atoms): 92 to 132 s each on 8 vCPUs (AMD EPYC, Intel Xeon).", "potentials and band edges of a bulk crystal in our DFT code, in r²SCAN+rVV10, 2 runs (4 to 10 atoms): 4 to 7 s each on 16 vCPUs (AMD EPYC, Intel Xeon).", "r²SCAN+rVV10 relaxation of a slab in our DFT code (176 atoms): 246 s on 16 vCPUs (Intel Xeon).", "r²SCAN+rVV10 relaxation of a slab in our DFT code (56 atoms): 46 s on 8 vCPUs (Intel Xeon).", "energies of bare slabs, with their faces cut and relaxed, in the learned potential PET-MAD with D3 (56 atoms): 51 s on 4 vCPUs (AMD EPYC).", "HSE06 band edges of Al₂O₃, at listed points and over the zone, in our DFT code (10 atoms): 9 s on 16 vCPUs (AMD EPYC).", "HSE06 band edges of CdS, at listed points and over the zone, in our DFT code (4 atoms): 12 s on 16 vCPUs (AMD EPYC)."]}